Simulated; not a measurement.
{"material": "Ccce AuSn₄(001) on Cmcm CaPtO₃(011)", "family": "metals on semiconductors and insulators", "design": {"substrate": "CaPtO3", "film": "AuSn4", "fit": 1}, "method": "One abrupt interface between two stoichiometric slabs in vacuum, at 0 K, with the film strained to the substrate. Indices are on the axes of each space group's standard setting. Each crystal was relaxed beforehand in r²SCAN+rVV10 in VASP. The learned potential PET-MAD ranked its faces and endings, and with D3 chose the arrangement, and but for magnetic metals and some other magnets set the film's thinning and inner displacements and each slab's far face, which DFT holds as they are. r²SCAN+rVV10 in our DFT code (PAW, 480 eV, dipole correction) relaxed up to 6 Å on each side of the interface, and the same atoms of each slab alone, for up to three pairs of endings. The values are those of the pair with the highest work of separation less the cost of its two cuts, which is the potential's less what the bare slabs gain in DFT. Band edges are those of the unstrained bulk crystals in HSE06, plus any spin–orbit shift from r²SCAN in VASP, lined up by the atoms' potentials in each slab's middle, and followed to the interface along any field there.", "check_against_measurements": {"summary": "The barriers were compared with published measurements on 249 pairs, whatever face was measured and with a pair's two barriers related by its measured gap, and were 0.45 eV off for electrons and 0.53 for holes (root mean square), with the largest misses on wide gaps. Their differences between two substrates under one metal beat predicting none, though for electrons only narrowly without the gaps of over 5 eV, but those between two metals on one substrate didn't: they were 0.44 eV off against 0.38, though 70% of those measured at 0.2 eV or more had the right sign. The works were compared with those of 62 pairs, mostly from liquid drops on ceramics or glass and then raised by 28% (the median by which the solid metals' calculated surface energies exceed their liquids' measured surface tensions), and were 0.76 J/m² too high on average, most of all on nitrides, SiC and diamond, and their differences were worse than predicting none (1.04 against 0.54 J/m²). The dipole is unchecked. Where two metals' barriers were calculated to differ by 0.65 eV or more, the measured difference was typically a third of that, so a ranking of metals is the calculation's, and may not hold in real contacts. The 25 electron barriers that were calculated at 0.6 eV or less, with 1.5 eV or more for holes, were 0.5 eV too low on average. About a fifth of the library was added after this comparison: most of its magnets, ordered alloys and semimetals, every crystal of over 24 atoms, and those with Pr, Nd or a noble gas. Eleven electron barriers with those metals, seven of them Cr's, were then 0.77 eV off, or 0.43 without Cr on BN, which was 2.2 eV too low. Three more were stopped unfinished.", "properties": {"electron barrier": {"bar": "missed, with an error in a change of substrate of 0.63 eV, against a bar of 0.40 and 1.31 for predicting no change", "least_change_taken_as_resolved": "0.65 eV"}, "hole barrier": {"bar": "missed, with an error in a change of substrate of 0.80 eV, against a bar of 0.40 and 1.71 for predicting no change", "least_change_taken_as_resolved": "0.8 eV"}}, "failed": {"a barrier's change between two metals on one substrate": "an error of 0.44 eV, against a bar of 0.40 and 0.38 for predicting no change", "work of separation": "an error in a change of 1.04 J/m², against a bar of 0.45 and 0.54 for predicting no change"}}, "known_limit": "Against measurements of liquid metals on crystals with a gap, this method's works of separation did worse than predicting no change. They are those of ideal, clean faces, and can be many times the measured ones, above all on diamond, SiC and nitrides. Our DFT code often warns that a k-mesh, which is shifted off Γ, lacks the crystal's symmetry. For 107 bulk crystals with that warning, the HSE06 gaps were within 0.1 eV of VASP's. Its effect on the slabs is untested.", "warnings": ["Nothing tests how far the two crystals would react in time, or whether this interface could be grown. Other faces, endings or oxygen contents can give very different values."], "caution": "Some of these results are doubtful; see the notes after them.", "substrate": {"formula": "CaPtO3", "space_group": "Cmcm", "lattice_lengths_A": [3.142, 9.849, 7.357], "face": "(011)", "cells_in_the_ending": 1, "outer_planes_before_relaxing": "O₂, O at 0.6 Å, Ca₂Pt₂ at 1.0 Å, O at 1.5 Å", "on_the_relaxed_bare_face": "each element's outermost atom lies at a depth of 0.0 Å for O, 0.8 Å for Ca and 0.9 Å for Pt", "hse06_gap_eV": 3.11, "r2scan_rvv10_gap_without_spin_orbit_coupling_eV": 1.64, "spin_orbit_coupling_included": true, "bare_ionisation_energy_eV": 7.15, "bare_electron_affinity_eV": 4.04}, "film": {"formula": "AuSn4", "space_group": "Ccce", "lattice_lengths_A": [6.533, 11.803, 6.516], "face": "(001)", "cells_in_the_ending": 1, "outer_planes_before_relaxing": "Sn₂, Au at 1.1 Å, Sn₂ at 2.2 Å", "on_the_relaxed_bare_face": "each element's outermost atom lies at a depth of 0.0 Å for Sn and 1.5 Å for Au", "note": "The lattice lengths are the unstrained crystal's, and the bare levels the strained film's.", "bare_work_function_eV": 4.32}, "fit": "2 cells of AuSn₄(001) on 2 of CaPtO₃(011), with [100] along [100], in 77.3 Å² and 200 atoms; the film is strained by +4.2% and −3.8% in the plane and +0.4% along its normal", "values": {"electron_barrier_eV": 1.22, "hole_barrier_eV": 1.89, "work_of_separation_J_per_m2": 1.83, "shortest_distance_across_A": 2.1, "interface_dipole_eV": -0.94}, "standard_errors": {}, "definitions": {"electron_barrier_eV": "The substrate's conduction edge less the Fermi level.", "hole_barrier_eV": "The Fermi level less the substrate's valence edge.", "work_of_separation_J_per_m2": "The energy to part the interface into two relaxed slabs, with the film still strained.", "shortest_distance_across_A": "The shortest distance between an atom of the substrate and one of the film.", "interface_dipole_eV": "How far joining raises the film's levels against the substrate's, from where a common vacuum level puts them."}, "search": ["the learned potential PET-MAD, with D3's dispersion, relaxed 32 placings, and has a work of separation of 1.77 J/m² for this one", "CaPtO₃ ends, before relaxing and in one cell of its face, in O₂, O at 0.6 Å, Ca₂Pt₂ at 1.0 Å, O at 1.5 Å", "AuSn₄ ends, before relaxing and in one cell of its face, in Sn₂, Au at 1.1 Å, Sn₂ at 2.2 Å"], "other_endings": [], "bonding": "shortest distance across 2.10 Å (Sn–O, the film's atom first); contacts within 1.17 times their covalent radii and 0.7 Å of both atoms' shortest: Sn–O 5.2 per nm² at 2.10–2.25 Å, Sn–Pt 2.6 per nm² at 2.62–2.66 Å", "structure": {"cell_A": [[6.284, 0.0, 0.0], [0.0, 12.293, 0.0], [0.0, 0.0, 50.4]], "symbols": "O O O Ca Pt Pt Ca O O O O O O Ca Pt Pt Ca O O O O O O Ca Pt Pt Ca O O O O O O Ca Pt Pt Ca O O O O O O Ca Pt Pt Ca O O O O O O Ca Pt Pt Ca O O O O O O Ca Pt Pt Ca O O O O O O Ca Pt Pt Ca O O O O O O Ca Pt Pt Ca O O O O O O Ca Pt Pt Ca O O O O O O Ca Pt Pt Ca O O O O O O Ca Pt Pt Ca O O O O O O Ca Pt Pt Ca O O O O O O Ca Pt Pt Ca O O O O O O Ca Pt Pt Ca O O O O O O Ca Pt Pt Ca O O O Sn Sn Au Sn Sn Sn Sn Au Sn Sn Sn Sn Au Sn Sn Sn Sn Au Sn Sn Sn Sn Au Sn Sn Sn Sn Au Sn Sn Sn Sn Au Sn Sn Sn Sn Au Sn Sn", "substrate_atoms": 160, "positions_from_the_learned_potential_A": [[1.57, 2.18, 7.1], [6.28, 4.69, 7.04], [6.28, 7.94, 7.49], [1.57, 0.0, 8.16], [0.0, 3.03, 8.03], [1.57, 9.11, 7.98], [1.57, 5.94, 7.93], [6.28, 10.44, 8.26], [6.28, 1.27, 9.05], [1.57, 3.84, 9.1], [0.0, 6.23, 9.94], [1.57, 8.82, 9.96], [1.57, 11.92, 10.53], [3.14, 3.97, 10.94], [1.57, 7.05, 10.95], [6.28, 0.86, 11.0], [0.0, 10.12, 11.03], [1.57, 2.08, 11.47], [1.57, 5.31, 11.96], [0.0, 7.87, 11.99], [1.57, 10.2, 12.89], [3.14, 0.47, 12.94], [3.14, 3.63, 13.45], [1.57, 7.92, 13.92], [0.0, 11.01, 13.93], [1.57, 4.86, 13.93], [1.57, 1.8, 13.94], [0.0, 6.09, 14.41], [0.0, 9.25, 14.91], [1.57, 11.82, 14.97], [3.14, 1.85, 15.84], [1.57, 4.41, 15.89], [1.57, 7.58, 16.39], [3.14, 11.87, 16.87], [1.57, 2.66, 16.88], [0.0, 8.81, 16.88], [0.0, 5.74, 16.88], [1.57, 10.03, 17.36], [1.57, 0.9, 17.86], [0.0, 3.47, 17.91], [1.57, 5.79, 18.78], [0.0, 8.36, 18.84], [0.0, 11.52, 19.34], [1.57, 3.52, 19.82], [0.0, 6.6, 19.82], [1.57, 0.46, 19.82], [1.57, 9.69, 19.83], [0.0, 1.68, 20.3], [0.0, 4.85, 20.81], [1.57, 7.41, 20.86], [0.0, 9.74, 21.73], [1.57, 0.01, 21.79], [1.57, 3.18, 22.29], [3.14, 7.47, 22.76], [1.57, 10.55, 22.77], [0.0, 4.4, 22.77], [0.0, 1.34, 22.78], [1.57, 5.63, 23.25], [1.57, 8.79, 23.75], [0.0, 11.36, 23.81], [1.57, 1.39, 24.68], [0.0, 3.96, 24.73], [0.0, 7.16, 25.23], [1.57, 11.51, 25.73], [6.28, 2.19, 25.72], [1.57, 8.37, 25.7], [1.57, 5.27, 25.68], [6.28, 9.61, 26.16], [6.28, 0.47, 26.75], [1.56, 3.0, 26.75], [0.0, 5.32, 27.63], [1.58, 7.9, 27.69], [1.59, 11.01, 28.56], [3.15, 2.96, 28.48], [1.57, 6.11, 28.65], [6.27, 12.27, 28.95], [6.28, 9.29, 28.43], [1.54, 1.28, 29.31], [1.69, 4.38, 29.75], [3.15, 6.81, 29.77], [4.71, 2.18, 7.1], [3.14, 4.69, 7.04], [3.14, 7.94, 7.49], [4.71, 0.0, 8.16], [3.14, 3.03, 8.03], [4.71, 9.11, 7.98], [4.71, 5.94, 7.93], [3.14, 10.44, 8.26], [3.14, 1.27, 9.05], [4.71, 3.84, 9.1], [3.14, 6.23, 9.94], [4.71, 8.82, 9.96], [4.71, 11.92, 10.53], [6.28, 3.97, 10.94], [4.71, 7.05, 10.95], [3.14, 0.86, 11.0], [3.14, 10.12, 11.03], [4.71, 2.08, 11.47], [4.71, 5.31, 11.96], [3.14, 7.87, 11.99], [4.71, 10.2, 12.89], [6.28, 0.47, 12.94], [6.28, 3.63, 13.45], [4.71, 7.92, 13.92], [3.14, 11.01, 13.93], [4.71, 4.86, 13.93], [4.71, 1.8, 13.94], [3.14, 6.09, 14.41], [3.14, 9.25, 14.91], [4.71, 11.82, 14.97], [6.28, 1.85, 15.84], [4.71, 4.41, 15.89], [4.71, 7.58, 16.39], [6.28, 11.87, 16.87], [4.71, 2.66, 16.88], [3.14, 8.81, 16.88], [3.14, 5.74, 16.88], [4.71, 10.03, 17.36], [4.71, 0.9, 17.86], [3.14, 3.47, 17.91], [4.71, 5.79, 18.78], [3.14, 8.36, 18.84], [3.14, 11.52, 19.34], [4.71, 3.52, 19.82], [3.14, 6.6, 19.82], [4.71, 0.46, 19.82], [4.71, 9.69, 19.83], [3.14, 1.68, 20.3], [3.14, 4.85, 20.81], [4.71, 7.41, 20.86], [3.14, 9.74, 21.73], [4.71, 0.01, 21.79], [4.71, 3.18, 22.29], [6.28, 7.47, 22.76], [4.71, 10.55, 22.77], [3.14, 4.4, 22.77], [3.14, 1.34, 22.78], [4.71, 5.63, 23.25], [4.71, 8.79, 23.75], [3.14, 11.36, 23.81], [4.71, 1.4, 24.67], [3.14, 3.96, 24.73], [3.14, 7.15, 25.24], [4.71, 11.5, 25.72], [3.14, 2.19, 25.69], [4.71, 8.37, 25.7], [4.72, 5.27, 25.68], [3.14, 9.6, 26.22], [3.15, 0.46, 26.72], [4.72, 3.01, 26.75], [3.13, 5.31, 27.61], [4.69, 7.9, 27.68], [4.68, 11.01, 28.57], [6.28, 3.09, 28.7], [4.71, 6.12, 28.63], [3.14, 0.02, 28.95], [3.14, 9.24, 28.59], [4.73, 1.28, 29.27], [4.6, 4.41, 29.76], [6.26, 6.98, 29.67], [3.58, 10.89, 43.36], [2.92, 7.83, 43.35], [1.68, 0.13, 42.15], [5.84, 10.76, 41.45], [0.66, 7.94, 41.44], [2.84, 10.75, 40.23], [3.68, 7.94, 40.22], [4.83, 0.12, 39.19], [0.65, 10.78, 38.09], [5.88, 7.9, 38.09], [3.79, 10.78, 37.04], [2.74, 7.9, 37.03], [1.7, 0.18, 35.91], [6.04, 10.71, 34.94], [0.58, 7.9, 34.98], [2.82, 10.56, 33.92], [3.94, 7.8, 33.57], [4.87, 0.08, 33.11], [0.17, 11.12, 31.35], [6.25, 7.91, 31.62], [0.44, 4.74, 43.36], [6.07, 1.68, 43.35], [4.82, 6.28, 42.15], [2.7, 4.61, 41.45], [3.8, 1.79, 41.44], [5.98, 4.6, 40.23], [0.54, 1.8, 40.22], [1.69, 6.27, 39.19], [3.79, 4.63, 38.09], [2.74, 1.75, 38.09], [0.64, 4.64, 37.04], [5.88, 1.75, 37.03], [4.81, 6.24, 35.91], [2.75, 4.58, 34.9], [3.76, 1.82, 34.9], [5.79, 4.6, 33.6], [0.77, 1.74, 33.54], [1.66, 6.29, 33.02], [3.12, 5.06, 31.09], [2.7, 0.31, 31.52]], "relaxed_positions_A": [[1.57, 2.18, 7.1], [6.28, 4.69, 7.04], [6.28, 7.94, 7.49], [1.57, 0.0, 8.16], [0.0, 3.03, 8.03], [1.57, 9.11, 7.98], [1.57, 5.94, 7.93], [6.28, 10.44, 8.26], [6.28, 1.27, 9.05], [1.57, 3.84, 9.1], [0.0, 6.23, 9.94], [1.57, 8.82, 9.96], [1.57, 11.92, 10.53], [3.14, 3.97, 10.94], [1.57, 7.05, 10.95], [6.28, 0.86, 11.0], [0.0, 10.12, 11.03], [1.57, 2.08, 11.47], [1.57, 5.31, 11.96], [0.0, 7.87, 11.99], [1.57, 10.2, 12.89], [3.14, 0.47, 12.94], [3.14, 3.63, 13.45], [1.57, 7.92, 13.92], [0.0, 11.01, 13.93], [1.57, 4.86, 13.93], [1.57, 1.8, 13.94], [0.0, 6.09, 14.41], [0.0, 9.25, 14.91], [1.57, 11.82, 14.97], [3.14, 1.85, 15.84], [1.57, 4.41, 15.89], [1.57, 7.58, 16.39], [3.14, 11.87, 16.87], [1.57, 2.66, 16.88], [0.0, 8.81, 16.88], [0.0, 5.74, 16.88], [1.57, 10.03, 17.36], [1.57, 0.9, 17.86], [0.0, 3.47, 17.91], [1.57, 5.79, 18.78], [0.0, 8.36, 18.84], [0.0, 11.52, 19.34], [1.57, 3.52, 19.82], [0.0, 6.6, 19.82], [1.57, 0.46, 19.82], [1.57, 9.69, 19.83], [0.0, 1.68, 20.3], [0.0, 4.85, 20.81], [1.57, 7.41, 20.86], [0.0, 9.74, 21.73], [1.57, 0.01, 21.79], [1.57, 3.18, 22.29], [3.14, 7.47, 22.76], [1.57, 10.55, 22.77], [0.0, 4.4, 22.77], [0.0, 1.34, 22.78], [1.57, 5.63, 23.25], [1.57, 8.79, 23.75], [0.0, 11.36, 23.81], [1.57, 1.38, 24.66], [0.0, 3.95, 24.72], [-0.0, 7.13, 25.24], [1.57, 11.5, 25.75], [6.29, 2.17, 25.71], [1.57, 8.35, 25.7], [1.57, 5.25, 25.69], [6.28, 9.59, 26.16], [6.28, 0.47, 26.74], [1.56, 2.97, 26.75], [0.01, 5.28, 27.61], [1.59, 7.86, 27.68], [1.59, 10.96, 28.5], [3.15, 2.92, 28.49], [1.58, 6.07, 28.64], [6.27, 12.23, 28.94], [6.28, 9.25, 28.43], [1.55, 1.24, 29.31], [1.69, 4.36, 29.73], [3.16, 6.75, 29.76], [4.71, 2.18, 7.1], [3.14, 4.69, 7.04], [3.14, 7.94, 7.49], [4.71, 0.0, 8.16], [3.14, 3.03, 8.03], [4.71, 9.11, 7.98], [4.71, 5.94, 7.93], [3.14, 10.44, 8.26], [3.14, 1.27, 9.05], [4.71, 3.84, 9.1], [3.14, 6.23, 9.94], [4.71, 8.82, 9.96], [4.71, 11.92, 10.53], [6.28, 3.97, 10.94], [4.71, 7.05, 10.95], [3.14, 0.86, 11.0], [3.14, 10.12, 11.03], [4.71, 2.08, 11.47], [4.71, 5.31, 11.96], [3.14, 7.87, 11.99], [4.71, 10.2, 12.89], [6.28, 0.47, 12.94], [6.28, 3.63, 13.45], [4.71, 7.92, 13.92], [3.14, 11.01, 13.93], [4.71, 4.86, 13.93], [4.71, 1.8, 13.94], [3.14, 6.09, 14.41], [3.14, 9.25, 14.91], [4.71, 11.82, 14.97], [6.28, 1.85, 15.84], [4.71, 4.41, 15.89], [4.71, 7.58, 16.39], [6.28, 11.87, 16.87], [4.71, 2.66, 16.88], [3.14, 8.81, 16.88], [3.14, 5.74, 16.88], [4.71, 10.03, 17.36], [4.71, 0.9, 17.86], [3.14, 3.47, 17.91], [4.71, 5.79, 18.78], [3.14, 8.36, 18.84], [3.14, 11.52, 19.34], [4.71, 3.52, 19.82], [3.14, 6.6, 19.82], [4.71, 0.46, 19.82], [4.71, 9.69, 19.83], [3.14, 1.68, 20.3], [3.14, 4.85, 20.81], [4.71, 7.41, 20.86], [3.14, 9.74, 21.73], [4.71, 0.01, 21.79], [4.71, 3.18, 22.29], [6.28, 7.47, 22.76], [4.71, 10.55, 22.77], [3.14, 4.4, 22.77], [3.14, 1.34, 22.78], [4.71, 5.63, 23.25], [4.71, 8.79, 23.75], [3.14, 11.36, 23.81], [4.72, 1.39, 24.66], [3.14, 3.96, 24.72], [3.14, 7.13, 25.24], [4.72, 11.5, 25.74], [3.14, 2.18, 25.69], [4.71, 8.35, 25.7], [4.72, 5.25, 25.69], [3.14, 9.58, 26.21], [3.15, 0.46, 26.71], [4.72, 2.98, 26.74], [3.14, 5.27, 27.6], [4.69, 7.87, 27.67], [4.69, 10.97, 28.52], [6.28, 3.05, 28.73], [4.71, 6.08, 28.62], [3.14, -0.03, 28.93], [3.14, 9.21, 28.59], [4.73, 1.23, 29.27], [4.61, 4.39, 29.73], [6.27, 6.92, 29.65], [3.49, 10.95, 43.39], [2.83, 7.89, 43.38], [1.59, 0.19, 42.18], [5.75, 10.82, 41.48], [0.57, 8.0, 41.47], [2.75, 10.81, 40.26], [3.59, 8.01, 40.25], [4.74, 0.18, 39.22], [0.56, 10.84, 38.12], [5.8, 7.96, 38.12], [3.7, 10.85, 37.07], [2.65, 7.96, 37.07], [1.62, 0.31, 35.93], [6.0, 10.78, 34.98], [0.51, 7.96, 34.99], [2.88, 10.57, 34.05], [3.99, 7.8, 33.51], [4.86, 0.12, 33.07], [0.15, 11.1, 31.35], [6.29, 7.88, 31.59], [0.35, 4.8, 43.39], [5.98, 1.74, 43.38], [4.73, 6.34, 42.18], [2.61, 4.67, 41.48], [3.71, 1.86, 41.47], [5.89, 4.66, 40.26], [0.45, 1.86, 40.25], [1.6, 6.33, 39.22], [3.7, 4.7, 38.12], [2.65, 1.82, 38.12], [0.55, 4.7, 37.07], [5.8, 1.82, 37.07], [4.73, 6.28, 35.92], [2.68, 4.61, 34.94], [3.73, 1.87, 34.85], [5.87, 4.61, 33.66], [0.77, 1.75, 33.53], [1.69, 6.34, 33.02], [3.14, 4.96, 31.13], [2.7, 0.22, 31.5]], "largest_force_eV_per_A": 0.063}, "notes_on_the_results": {"warnings": ["Alone, the slab of CaPtO₃ carries a field, by which its bare levels were moved 0.16 eV.", "Alone, the slab of CaPtO₃ has states deep in its gap, as a face that isn't fully reconstructed does. Its bare levels, the dipole and the work may therefore be far from a real surface's, and so may the line-up where the crystals hardly bond.", "The joined cell has rearranged, moving an atom of Sn in AuSn₄ by 1.6 Å, and another search could end elsewhere."]}, "run_times": ["structure search with the learned potential PET-MAD and D3 (200 atoms): 528 s on 16 vCPUs (AMD EPYC).", "r²SCAN+rVV10 potentials and edges of a bulk crystal in our DFT code (10 atoms): 5 s on 16 vCPUs (AMD EPYC).", "HSE06 band edges of a bulk crystal in our DFT code (10 atoms): 6 s on 16 vCPUs (AMD EPYC).", "r²SCAN+rVV10 relaxation of a slab in our DFT code, 3 runs (40 to 200 atoms): 56 to 1,019 s each on 16 vCPUs (AMD EPYC).", "r²SCAN+rVV10 single point of a slab in our DFT code (200 atoms): 811 s on 60 vCPUs (AMD EPYC).", "r²SCAN+rVV10 single point of a slab in our DFT code, 2 runs (40 to 160 atoms): 78 to 335 s each on 16 vCPUs (AMD EPYC)."]}